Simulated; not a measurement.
{"formula": "Fr2NaGdI6", "space_group": "Fm-3m", "property": "refractive index and optical absorption", "method": {"name": "r²SCAN+rVV10 by independent particles, moved to HSE06's gap, without excitons, local fields, phonons or spin–orbit coupling", "program": "dft", "known_error": "We have no test on magnets, and in our tests on 54 other crystals with direct gaps over 1.2 eV, it missed the refractive index measured below the gap by 3% on average."}, "notes": ["In a magnet one shift for all transitions is crude, and those within an ion's own shell, which colour many such crystals, are missing. If p, d or f levels of I form a band edge, spin–orbit coupling mixes them, which can brighten a weak or forbidden transition, though not one that parity forbids. r²SCAN+rVV10 misplaces the f levels of Gd, so the transitions from or to them are unreliable.", "Spin–orbit coupling, which is left out, narrows the band gap by an estimated 0.35 eV, and may move the onsets by as much.", "The onsets share the error of HSE06's gap. In our tests on 150 semiconductors to which it gave 1 to 4 eV, HSE06 missed the measured gap by 0.3 eV on average, and was up to about 1 eV too narrow in ionic ones.", "The remaining notes are on the crystal's structure and ground state.", "Nearly all the compounds of Fr from which the hull is built are copies of like elements' compounds, so a missing competing phase is likelier than usual.", "The gap of a halide in r²SCAN+rVV10 is typically 25 to 35% too narrow, by our tests.", "With spin–orbit coupling a gap in r²SCAN+rVV10 is usually too narrow, so it needn't be nearer the real one than the gap without.", "r²SCAN+rVV10 can choose the wrong magnetic order, or give one to a crystal that really has none."], "caution": "The crystal's structure or ground state is in some doubt; see the notes after the results.", "structure": {"cell": {"a": 12.179}, "sites": [["Fr", "8c", 0.25, 0.25, 0.25], ["Na", "4a", 0, 0, 0], ["Gd", "4b", 0.5, 0.5, 0.5], ["I", "24e", 0.252, 0, 0]], "relaxed_in": "r²SCAN+rVV10", "starting_structure": "a guess, made by putting other elements into another crystal's structure, with its cell estimated from like compounds, by learned potentials and a fit to DFT's volumes"}, "values": {"refractive_index_at_long_wavelengths": 1.86, "electronic_permittivity": 3.46, "refractive_index_at_589_nm": 1.91, "abbe_number": 26, "onset_of_direct_absorption_at_1_per_μm_eV": 4.03, "onset_above_band_gap_eV": 0.07, "onset_of_direct_absorption_at_10_per_μm_eV": 5.01, "direct_absorption_at_589_nm_per_μm": 0, "efficiency_of_an_ideal_solar_cell_0.5_μm_thick_by_direct_absorption_percent": 0.0}, "ground_state": {"method": "r²SCAN+rVV10", "program": "dft", "energy_above_hull_meV_per_atom": 2, "magnetic_order": "ferromagnetic", "kind_of_order_is_decided_in_this_method": false}, "notes_on_the_results": {"notes": ["Every transition is moved up by 1.31 eV, which makes the least direct gap 3.96 eV, as in HSE06. That is also its band gap.", "The transition across r²SCAN+rVV10's least direct gap, at Γ, is forbidden or nearly so: its Kane energy 2|p|²/m is under 0.01 eV. The first transition at that point whose mean Kane energy is 1 eV or more lies 0.92 eV higher.", "Up to 11 eV, the mean ε₂, smoothed by 0.1 eV, has peaks of 2.5 at 5.2 eV, 3.1 at 6.1 eV, 6.7 at 8.2 eV and 3.7 at 10.6 eV.", "The remaining notes are on the crystal's structure and ground state.", "The magnetic order is undecided, since the lowest states are too close to rank with confidence. The spins lie 8.6 Å or more apart and hardly couple, so they would be paramagnetic at all but the lowest temperatures."]}, "run_times": {"this_property": ["HSE06 single point with band energies (10 atoms, 16 k-points, bands at 2 k-points, spin-polarised): 19 s on 32 vCPUs (Intel Xeon).", "r²SCAN+rVV10 single point with independent-particle optics, 2 runs (10 atoms, 108 k-points, spin-polarised): 2.7 min (1 k-point for the optics, 41 empty bands) and 16 min (87 empty bands, k·p interpolation between the k-points) on 4 vCPUs (Intel Xeon).", "Together these used 86 vCPU-minutes."]}}